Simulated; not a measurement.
{"series": "Ordered monolayers: R–SH → RS* + ½ H₂; bare W(110); 2.36 molecules per nm²", "what_changes": "the tail", "about": "These values are gathered from the members' own records, and the series may have further members that aren't given here. A pair of members is compared in the methods that have both. The methods disagree on it if two put it in opposite orders, each by more than any stated margin, and it's otherwise too close to tell if one is within that margin. Signs are counted likewise. A percentage is null where the mean size is within the margin. Agreement between methods doesn't show that they're right.", "quantities": [{"quantity": "the energy of the equation, per molecule, in eV", "methods_and_checks": ["Plane-wave PAW DFT in VASP 6.6.1, at 0 K with no vibrations. rev-vdW-DF2 relaxed the structures, and r²SCAN+rVV10, optB88-vdW and BEEF-vdW are single points on those. These calculations missed our marks against measured monolayers, as their changes of work function are off by 69 to 87%, mostly too negative, and their energies are unchecked. A second, harder search of 55 random layers found a packing over 0.1 eV lower for 3 of them, by up to 0.3 eV (16%). It moved their changes of work function, which depend strongly on the packing, by about 0.14 eV (12%) on average, and by up to 1.6 eV."], "members": [{"member": "R = 1H,1H,2H,2H-perfluorohexyl", "rev-vdW-DF2": -2.85, "r²SCAN+rVV10": -3.15, "optB88-vdW": -2.99, "BEEF-vdW": -2.58}, {"member": "R = 1H,1H,2H,2H-perfluorodecyl", "rev-vdW-DF2": -3.14, "r²SCAN+rVV10": -3.47, "optB88-vdW": -3.48, "BEEF-vdW": -3.03}], "agreement": {"margin": 0.1, "all methods": {"on_each_member's_sign": {"agree": 2, "disagree": 0}, "on_each_pair's_order": {"agree": 1, "disagree": 0}}, "r²SCAN+rVV10 against rev-vdW-DF2": {"on_each_member's_sign": {"agree": 2, "disagree": 0}, "on_each_pair's_order": {"agree": 1, "disagree": 0}, "mean_difference": -0.315, "mean_absolute_difference_as_percent_of_the_mean_size": 10.5, "mean_absolute_difference_in_changes_between_members_as_percent_of_their_mean_size": 10.3}, "optB88-vdW against rev-vdW-DF2": {"on_each_member's_sign": {"agree": 2, "disagree": 0}, "on_each_pair's_order": {"agree": 1, "disagree": 0}, "mean_difference": -0.24, "mean_absolute_difference_as_percent_of_the_mean_size": 8.0, "mean_absolute_difference_in_changes_between_members_as_percent_of_their_mean_size": 69.0}, "BEEF-vdW against rev-vdW-DF2": {"on_each_member's_sign": {"agree": 2, "disagree": 0}, "on_each_pair's_order": {"agree": 1, "disagree": 0}, "mean_difference": 0.19, "mean_absolute_difference_as_percent_of_the_mean_size": 6.3, "mean_absolute_difference_in_changes_between_members_as_percent_of_their_mean_size": 55.2}}}, {"quantity": "the change of work function, in eV", "methods_and_checks": ["Plane-wave PAW DFT in VASP 6.6.1, at 0 K with no vibrations. rev-vdW-DF2 relaxed the structures, and r²SCAN+rVV10, optB88-vdW and BEEF-vdW are single points on those. These calculations missed our marks against measured monolayers, as their changes of work function are off by 69 to 87%, mostly too negative, and their energies are unchecked. A second, harder search of 55 random layers found a packing over 0.1 eV lower for 3 of them, by up to 0.3 eV (16%). It moved their changes of work function, which depend strongly on the packing, by about 0.14 eV (12%) on average, and by up to 1.6 eV."], "members": [{"member": "R = 1H,1H,2H,2H-perfluorohexyl", "rev-vdW-DF2": -1.06, "r²SCAN+rVV10": -1.18, "optB88-vdW": -1.03, "BEEF-vdW": -0.98}, {"member": "R = 1H,1H,2H,2H-perfluorodecyl", "rev-vdW-DF2": -0.25, "r²SCAN+rVV10": -0.36, "optB88-vdW": -0.21, "BEEF-vdW": -0.16}], "agreement": {"margin": 0.3, "all methods": {"on_each_member's_sign": {"agree": 1, "disagree": 0, "too_close_to_tell": 1}, "on_each_pair's_order": {"agree": 1, "disagree": 0}}, "r²SCAN+rVV10 against rev-vdW-DF2": {"on_each_member's_sign": {"agree": 1, "disagree": 0, "too_close_to_tell": 1}, "on_each_pair's_order": {"agree": 1, "disagree": 0}, "mean_difference": -0.115, "mean_absolute_difference_as_percent_of_the_mean_size": 17.6, "mean_absolute_difference_in_changes_between_members_as_percent_of_their_mean_size": 1.2}, "optB88-vdW against rev-vdW-DF2": {"on_each_member's_sign": {"agree": 1, "disagree": 0, "too_close_to_tell": 1}, "on_each_pair's_order": {"agree": 1, "disagree": 0}, "mean_difference": 0.035, "mean_absolute_difference_as_percent_of_the_mean_size": 5.3, "mean_absolute_difference_in_changes_between_members_as_percent_of_their_mean_size": 1.2}, "BEEF-vdW against rev-vdW-DF2": {"on_each_member's_sign": {"agree": 1, "disagree": 0, "too_close_to_tell": 1}, "on_each_pair's_order": {"agree": 1, "disagree": 0}, "mean_difference": 0.085, "mean_absolute_difference_as_percent_of_the_mean_size": 13.0, "mean_absolute_difference_in_changes_between_members_as_percent_of_their_mean_size": 1.2}}}]}